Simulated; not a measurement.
{"formula": "LiCmW2O8", "space_group": "P-1", "property": "altermagnetism and spin splitting", "method": {"name": "r²SCAN", "program": "dft", "known_error": "Its classing of a given order agreed with a second analysis for all 137 antiferromagnets in our tests, so it is as sure as the calculated order and structure."}, "notes": ["These values belong to the calculated collinear order, which may well not be the real one, and another order would have others.", "The values leave out spin–orbit coupling.", "The remaining notes are on the crystal's structure and ground state.", "Nearly all the compounds of Cm from which the hull is built are copies of like elements' compounds, so a missing competing phase is likelier than usual.", "In a wide-gap oxide of Ti, V, Nb, Ta, Mo or W, the gap in r²SCAN is typically 0 to 15% below the measured edge of absorption, by our tests.", "With spin–orbit coupling a gap in r²SCAN is usually too narrow, so it needn't be nearer the real one than the gap without.", "r²SCAN can choose the wrong magnetic order, or give one to a crystal that really has none."], "structure": {"cell": {"a": 7.064, "b": 7.337, "c": 7.453, "alpha": 114.5, "beta": 115.31, "gamma": 91.19}, "sites": [["Li", "2i", 0.2463, 0.3278, 0.499], ["Cm", "2i", 0.3192, 0.7127, 0.0409], ["W", "2i", 0.1448, 0.1013, 0.789], ["W", "2i", 0.2426, 0.7051, 0.4727], ["O", "2i", 0.0151, 0.1725, 0.4877], ["O", "2i", 0.052, 0.4641, 0.2507], ["O", "2i", 0.1145, 0.8285, 0.2388], ["O", "2i", 0.2106, 0.0108, 0.9867], ["O", "2i", 0.3207, 0.6364, 0.6936], ["O", "2i", 0.3198, 0.3575, 0.935], ["O", "2i", 0.3628, 0.0093, 0.6969], ["O", "2i", 0.4584, 0.6935, 0.4047]], "relaxed_in": "r²SCAN", "starting_structure": "a guess, made by putting other elements into another crystal's structure, with its cell estimated from like compounds, by learned potentials and a fit to DFT's volumes"}, "values": {"is_altermagnet": false, "largest_spin_moment_within_a_sphere_μB": 6.46}, "ground_state": {"method": "r²SCAN", "program": "dft", "energy_above_hull_meV_per_atom": 0, "magnetic_order": "antiferromagnetic"}, "notes_on_the_results": {"notes": ["In the calculated order, spins are opposed in all of the Cm–Cm pairs at 4.09 Å and in all at 5.09 Å. The real crystal's pattern can be another.", "It isn't an altermagnet, since an inversion takes one spin's atoms to the other's, which makes the two spins' bands the same at every k-point. None of the orders that were searched is one."]}}